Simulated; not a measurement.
{"property": "ideal shear strength", "host": "NbP", "host_structure": "NbAs-type", "load": "shear on (0 0 1) along [0 1 0]", "series": ["Ideal strengths of NbAs-type NbP", "The ideal strength of NbAs-type crystals in shear on (0 0 1) along [0 1 0]"], "definition": "The crystal's (0 0 1) planes, whose normal is z, are sheared evenly towards [0 1 0], which is x, with its atoms and the other five stresses relaxed. The ideal strength is the first peak of the true stress against the engineering strain, along a path that keeps the cell's periodicity and the symmetry that the load leaves. It is an upper bound for a crystal with no defects, and real ones usually fail far below it.", "method": "r²SCAN, PBEsol and RPBE each relaxed the crystal and followed its own path, in VASP 6.6.1 (a patched build), in a cell of 4 atoms with 3,087 k-points and Methfessel–Paxton smearing of 0.2 eV. All values are from plane waves to 600 eV and the PAW datasets Nb_sv_GW and P_h. Stresses were corrected for the basis's Pulay stress. An optimiser of ours relaxed whatever the load's symmetry leaves free, until what was left should change the stress by about 1% or 0.02 GPa, though a point, even the peak, can be some 6% high where the crystal is about to give way. The highest point was then nudged, within that symmetry, and relaxed again more tightly. A fall of under 2% or 0.12 GPa isn't counted as a peak. The peak is the highest calculated point, so its strain can be off by half a step, and its stress can be about 2% low. The runs had no spin, and at the highest stress a start from parallel moments found no lower state. r²SCAN's path was tested near its highest stress, and further back if it was unstable there. The test took the phonons by finite displacements (Phonopy), at the 4 wavevectors of a supercell of 16 atoms with 280 k-points, and long waves in every direction from the elastic constants under that stress. It misses instabilities at other wavevectors, and any that has healed by that strain. Wavevectors are in the conventional cell's reciprocal vectors. There is no spin–orbit coupling, zero-point motion or temperature.", "known_errors": "On the cases calculated so far, the main method missed its check against published measurements, most of them taken from abstracts or at second hand: a crystal's lowest limit in shear differed from the stress at an indenter's first pop-in by 38% (1.9 GPa) at the median of 22 crystals, and was the higher in 12, and the order was right in 83% of the pairs whose measurements differ by over 30%. In a sample of cases, a finer k-mesh with less smearing moved most peaks by under 1%, but several metals' by up to 7%. Where a curve pauses, the mesh can also decide whether that pause counts as the first peak, and so change the value severalfold. Single points in a second code, our DFT code, on the same structures gave most peak stresses within 2%, and all over 1 GPa within 6%. A metal's first slope is less certain than its peak. ", "peak_stress_GPa": {"r2SCAN": 18.6, "PBEsol": 17.8, "RPBE": 16.7}, "agreement": "The methods span 1.9 GPa, or 11% of their mean size.", "strain_at_the_peak_percent": {"r2SCAN": 21.0, "PBEsol": 21.0, "RPBE": 21.0}, "how_the_path_ends": {"r2SCAN, PBEsol and RPBE": "The stress passes through a smooth peak."}, "earlier_instability": "In r²SCAN no tested phonon or long wave is clearly unstable at a strain of 21.0%, where the stress is 100% of its highest.", "peak_stress_over_modulus_under_this_load_r2SCAN": 0.168, "unstrained_crystal": {"space_group": "I4_1md (109)", "conventional_cell_to_which_the_indices_refer": {"r2SCAN": {"a_ang": 3.34, "c_ang": 11.449}, "PBEsol": {"a_ang": 3.322, "c_ang": 11.289}, "RPBE": {"a_ang": 3.361, "c_ang": 11.487}}, "modulus_under_this_load_from_the_elastic_constants_r2SCAN_GPa": 110, "the_same_from_a_parabola_through_the_path's_first_three_points_r2SCAN_GPa": 110, "structure_r2SCAN": {"cell_ang": [[1.67, 1.67, 5.725], [-1.67, -1.67, 5.725], [1.67, -1.67, -5.725]], "atoms_ang": ["Nb 0.000 0.000 -0.001", "Nb 1.670 0.000 2.862", "P 0.000 0.000 4.775", "P 0.000 -1.670 1.913"]}}, "path_r2SCAN": {"columns": ["strain_percent", "stress_GPa", "energy_meV_per_atom", "volume_change_percent", "strain_along_z_percent", "the_Nb–P_bond_that_stretches_most_ang"], "rows": ["0.0 | 0.0 | 0.0 | 0.0 | 0.0 | 2.54", "1.4 | 1.55 | 1.1 | 0.0 | 0.0 | 2.552", "3.5 | 3.92 | 6.8 | 0.0 | 0.1 | 2.571", "7.0 | 7.96 | 27.5 | 0.2 | 0.4 | 2.606", "10.5 | 11.8 | 62.0 | 0.4 | 1.1 | 2.643", "14.0 | 15.0 | 108.8 | 0.8 | 2.0 | 2.684", "17.5 | 17.4 | 165.7 | 1.2 | 3.2 | 2.727", "21.0 | 18.6 | 228.9 | 1.4 | 4.5 | 2.76", "24.5 | 18.3 | 294.5 | 1.4 | 5.9 | 2.765", "28.0 | 1.73 | 350.8 | -0.8 | 6.7 | 2.525"]}, "tests_of_stability_r2SCAN": {"columns": ["strain_percent", "lowest_phonon", "stiffness_of_the_softest_long_wave_GPa"], "rows": ["21.0 | 1.41 THz at q = (0, 0, 1) | 15.1"]}, "path_PBEsol_strain_percent_and_stress_GPa": "0.0 0.0; 1.4 1.59; 3.5 4.01; 7.0 8.09; 10.5 11.9; 14.0 15.1; 17.5 17.2; 21.0 17.8; 22.8 17.4; 24.5 15.9", "path_RPBE_strain_percent_and_stress_GPa": "0.0 0.0; 1.4 1.46; 3.5 3.68; 7.0 7.39; 10.5 10.9; 14.0 13.8; 17.5 15.8; 21.0 16.7; 22.8 16.6; 24.5 15.8", "at_the_highest_stress_r2SCAN": {"space_group": "Cm (8)", "stresses_xx_yy_zz_yz_xz_xy_GPa_tension_positive": [0.01, -0.01, 0.0, 0.0, 18.6, 0.0], "bonds_in_the_cell_with_their_lengths_unstrained_and_here_ang": ["1 Nb–P: 2.54 to 2.76", "2 Nb–P: 2.54 to 2.63", "2 Nb–P: 2.55 to 2.62", "2 Nb–P: 2.55 to 2.60", "4 Nb–P: 2.55 to 2.49", "1 Nb–P: 2.54 to 2.43"], "structure": {"cell_ang": [[2.851, 1.642, 5.982], [-0.446, -1.642, 5.982], [0.446, -1.642, -5.982]], "atoms_ang": ["Nb -0.177 0.000 0.036", "Nb 2.322 0.000 2.998", "P 0.935 0.000 4.990", "P 0.574 -1.642 1.954"]}}, "run_times": ["r²SCAN relaxation of the crystal, in VASP (4 atoms): 1,287 s on 16 vCPUs (AMD EPYC).", "r²SCAN relaxations along the path, in VASP, 7 runs (4 atoms): 1,297 to 3,486 s each on 16 vCPUs (AMD EPYC).", "r²SCAN single point at the peak, and a trial of moments, in VASP (4 atoms): 1,628 s on 16 vCPUs (AMD EPYC).", "r²SCAN phonons and stiffness of the unstrained crystal, in VASP (32 atoms): 7,506 s on 32 vCPUs (Intel Xeon).", "r²SCAN phonons and stiffness of the strained crystal, in VASP (16 atoms): 13,280 s on 32 vCPUs (AMD EPYC).", "PBEsol relaxation of the crystal, in VASP (4 atoms): 212 s on 16 vCPUs (AMD EPYC).", "PBEsol relaxations along the path, in VASP, 3 runs (4 atoms): 1,096 to 1,652 s each on 16 vCPUs (AMD EPYC).", "RPBE relaxation of the crystal, in VASP (4 atoms): 180 s on 16 vCPUs (AMD EPYC).", "RPBE relaxations along the path, in VASP, 3 runs (4 atoms): 1,207 to 1,602 s each on 16 vCPUs (AMD EPYC)."]}